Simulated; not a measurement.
{"film": "amorphous In–Ga oxide (In:Ga = 1:5)", "defect": "one F in place of an O", "series": "F atoms in place of O in amorphous In–Ga oxide (In:Ga = 1:5), from site to site", "method": "Plane-wave PAW DFT in our DFT code, at the one k-point (¼, ¼, ¼) and at the film's own fixed lattice. r²SCAN found the structures, with the middle of a smooth cutoff at 330 eV in the searches and then at 540 eV. HSE06, DD-PBE0 and HISS are single points at those structures, at 510 eV. DD-PBE0 has 1/ε∞ = 0.298 of exact exchange, by the film's calculated ε∞, and HISS is a double range-separated hybrid. An even number of electrons was relaxed without spin, and then tested for a lower magnetic state in r²SCAN, but not in the hybrids. \"HSE06, relaxed\" is no single point, but has each structure converged again in HSE06. At each charge DFT relaxed starting structures about the site. Where a first round of those gave a form of the wanted sort, with an even number of electrons, a learned potential proposed more. The lowest form of that sort was taken, which needn't be the lowest in the cell. Where hops were searched, it then settled, step by step, into any lower minimum that it reaches with its charge kept, either over less than 0.2 eV or, if that minimum is no hop away, by a way no higher than its lowest hop. The film wasn't annealed about it. At +1 it's the ion F⁻ at the chosen O's site, or within 2.5 Å of it. At −1, r²SCAN searched for a form that traps two further electrons on metals, of which one lies within 4.2 Å of that site or of the ion. Where there is none, or the level (+1/−1) lies over the conduction edge, it's a shallow donor as far as this search shows, and any such trap is at most metastable. Its starts had the ion at or beside its site, so that form and level are for an ion that has had no time to diffuse away. Parting into a neutral vacancy and a distant ion is often lower, and is estimated apart, where both were calculated. That adds the vacancy's formation energy to that of the added ion that is its cell's lowest in r²SCAN, with no interaction or barrier. Charge 0 wasn't searched, since all three traps of one electron that we tested gave it to the band in a larger cell. A hop moves the defect by over 1.5 Å, or changes which anions are bonded to each other. It keeps its charge all the way, and in r²SCAN has a barrier back of at least 0.15 eV. Ways on which the charge leaves for a band weren't aimed at, and don't count. A move of under 2.5 Å counts only if the ion both loses a metal and gains one. Changing places with an O was hardly searched. A hop may only cross the void that it's in, and leaving that can take several times as much, so the lowest doesn't show how mobile it is. Its hops were aimed at places between the film's atoms. Most leave its own site vacant, though an O may move in. Those by way of a second vacancy, which may be far lower, weren't searched. A hop's barrier is r²SCAN's highest saddle over the start, with no zero-point energy or correction for images. Where it has several, those within 0.1 eV of that one were tested too, and some lower ones, as where its prefactor is large. Its rate adds the waiting time over any of them that lengthens the wait by a quarter or more in some method. An untested one may still be the slowest. A rate is along that one way, and counts no time in any minimum but the start. A hop's end may fall further. A single hop may be undone, so these aren't the activation energies of diffusion. Climbing-image nudged elastic bands (NEBs) ran towards the likeliest neighbouring minima. A saddle was sought at each hump, and any that converged was relaxed down both sides, until saddles, or NEBs with no hump, joined the two ends, or a few rounds had run. The lowest hops found are given, with each sort of end in turn. Rates are from harmonic transition-state theory with quantum modes and no thermal expansion, times Skodje and Truhlar's tunnelling factor for a parabolic barrier. A prefactor is one saddle's rate divided by exp(−barrier/kT), so it includes the zero-point energy, which the barrier leaves out. Every method's rate has r²SCAN's prefactor, in which any other mode within 15 cm⁻¹ of zero counts as 15. The modes are the whole cell's, at the lower cutoff. Structures and charges are r²SCAN's. A way that was still unjoined after a few rounds of NEBs was dropped, unless those put it under every joined hop, in which case more were run. In, Ga and Zn count as bonded to O, F or N within 2.65, 2.35 and 2.5 Å, and to Cl within 0.35 more. Two anions are bonded within 2.1 Å, or 2.3 with Cl. A metal's count of O leaves out an added O₂. Its bond to O is broken or made if it passes that length by 0.15 Å on both sides.", "film's_making": "The film is modelled by 8 cubic, periodic and stoichiometric cells of 180 atoms, with no surface and no hydrogen of their own. A learned potential cooled each from a melt, at 10 K/ps from 1,900 to 700 K, at no pressure. r²SCAN relaxed the cells to zero pressure, though a cube keeps a shear stress of about 1 GPa, and aged them: it put a vacancy (neutral, and +2) or a proton at each O, or a hydride beside each metal atom, relaxed, undid that and relaxed again, and kept any form that was over 0.04 eV lower with no O–O or metal–metal bond. A wider search can still find lower ones. A sputtered or ALD film isn't made so, and its structure may differ.", "known_errors": "At 14 sites of seven such defects in two compositions, r²SCAN's search was repeated with about twice the starts and paths. Two, of F and Cl in an O's place, found lower starts and hadn't ended. Of the others' 14 lowest barriers, eight stayed within 0.05 eV, and six fell, by 3 to 23%, so a lower hop is often missed. Converged again in cells four times as large, in r²SCAN at the lower cutoff, 13 barriers moved by 0.06 eV (root mean square; 4% of their mean), and one of them by about 20%. Another, which moves 26 atoms, didn't converge there. At the same structures, 94 r²SCAN barriers, none of them O₂'s, differed in VASP by 0.05 eV (root mean square; 4% of their mean), and the oxide ion's by 9%. Against the RPA at the same structures, 131 barriers of F, Cl, N₂ and the oxide ion differed by 8% in r²SCAN, 4% in HSE06, 5% in DD-PBE0 and 14% in HISS (root mean squares, over their mean of 1.3 eV). These defects' prefactors weren't tested, and nor was the harmonic approximation.", "lab_check": "We know of no measured barrier or rate that is surely this defect's, so these values are unchecked.", "cell": {"atoms": "In12 Ga60 O108", "side_Å": 13.06, "film's_density_g/cm³": 5.5}, "site": "cell 4, site 73 (Ga3), an O that was chosen at random, apart from its cell's others", "charges": [{"charge": "+1", "start": {"it_is": "a fluoride ion", "its_anions": [{"atom": "F", "its_metals_(and_how_many_O_each_has)": "Ga at 1.99 Å (4 O), Ga at 2.03 Å (4 O)", "Bader_charge_e": -0.79}]}, "search": "36 relaxations at neighbouring places, 22 NEBs and 22 saddles, some of which may be the same", "hops": [{"hop": "F moves to another place", "its_move_Å": 2.12, "its_metals": {"kept": "Ga", "lost": "Ga", "gained": "Ga"}, "from_its_site_at_the_start_and_the_end_Å": [0.6, 1.6], "an_O_ends_within_1_Å_of_where_it_was": true, "saddles_on_the_way": 3, "film's_change": {"furthest_move": "O by 2.24 Å", "move_over_0.5_Å": "8 O, 1 F and 3 Ga", "bonds_broken": "1 In–O and 5 Ga–O", "bonds_made": "1 In–O and 9 Ga–O"}, "saddle": {"its_unstable_mode_moves_most": "O", "its_anions": [{"atom": "F", "its_metals_(and_how_many_O_each_has)": "Ga at 1.86 Å (4 O), Ga at 2.03 Å (4 O), Ga at 2.33 Å (4 O)", "Bader_charge_e": -0.79}], "moving_O's_metals": "Ga at 1.84 Å (4 O), Ga at 2.30 Å (4 O), In at 2.41 Å (6 O)", "atoms_within_3.5_Å_of_the_moving_O_xyz": "O 0.00 0.00 0.00; Ga 0.34 -1.72 0.57; Ga 1.10 1.15 1.66; Ga 1.52 1.03 -1.49; In -1.58 0.52 -1.74; O 2.24 1.12 0.27; O -2.52 -0.88 -0.49; F 1.19 -0.56 2.40; O -0.45 2.08 2.03; O 0.04 2.03 -2.18; O 2.00 -2.26 -0.15; O -2.09 2.22 -0.48; O 1.88 -0.52 -2.45; Ga -2.16 1.89 1.29; O -0.78 -3.05 -0.23", "imaginary_wavenumber_cm⁻¹": 129}, "end": {"it_is": "a fluoride ion", "its_anions": [{"atom": "F", "its_metals_(and_how_many_O_each_has)": "Ga at 2.03 Å (4 O), Ga at 2.07 Å (4 O)", "Bader_charge_e": -0.81}]}, "end_over_the_start_eV": {"r²SCAN": 0.15, "HSE06": 0.24, "DD-PBE0": 0.32, "HISS": 0.54, "HSE06, relaxed": 0.23}, "barrier_eV": {"r²SCAN": 0.63, "HSE06": 0.7, "DD-PBE0": 0.76, "HISS": 0.93, "HSE06, relaxed": 0.7}, "barrier's_range_across_methods": {"eV": 0.3, "percent_of_their_mean": 40}, "zero-point_change_eV": -0.07, "rates": {"100 °C": {"prefactor_THz": 93.0, "log10_of_the_rate_per_second": {"r²SCAN": 5.5, "HSE06": 4.5, "DD-PBE0": 3.7, "HISS": 1.4, "HSE06, relaxed": 4.5}, "range_in_decades": 4.0}, "250 °C": {"prefactor_THz": 71.0, "log10_of_the_rate_per_second": {"r²SCAN": 7.8, "HSE06": 7.1, "DD-PBE0": 6.5, "HISS": 4.9, "HSE06, relaxed": 7.1}, "range_in_decades": 2.9}, "400 °C": {"prefactor_THz": 63.0, "log10_of_the_rate_per_second": {"r²SCAN": 9.1, "HSE06": 8.5, "DD-PBE0": 8.1, "HISS": 6.9, "HSE06, relaxed": 8.6}, "range_in_decades": 2.2}}}], "barriers_of_the_other_hops_that_were_found,_in_r²SCAN_at_the_lower_cutoff_eV": [1.11, 1.3, 1.78, 1.84], "notes": ["While its hops were searched, it settled 0.07 eV under the first search's lowest form, in r²SCAN, and they start from there.", "r²SCAN's search also met a minimum 0.88 eV under the start, with the defect 3.2 Å away and 9 of the atoms moved by over 0.5 Å."]}], "note_on_the_runs": "A run of rough relaxations has up to four, with the time of all and the steps of the longest.", "run_times": ["rough r²SCAN relaxations of a search, in our DFT code, 10 runs (180 atoms): 329 to 1,166 s each on 4 vCPUs (AMD EPYC, AMD EPYC 9755, Intel Xeon).", "rough r²SCAN bands, with their saddles and descents, in our DFT code, 22 runs (180 atoms): 293 to 4,289 s each on 4 vCPUs (AMD EPYC, AMD EPYC 9755, Intel Xeon).", "r²SCAN saddle search and single point, in our DFT code (180 atoms): 398 s on 8 vCPUs (AMD EPYC 9755).", "single points in HSE06, DD-PBE0, HISS, with the search for lower states, in our DFT code, 2 runs (180 atoms): 40 to 51 s each on one H100.", "HSE06 saddle search and single point, in our DFT code (180 atoms): 35 s on one H100.", "r²SCAN relaxation and single point, in our DFT code (180 atoms): 242 s on 8 vCPUs (AMD EPYC 9755).", "HSE06 relaxation and single point, in our DFT code (180 atoms): 24 s on one H100.", "the whole cell's rough r²SCAN force constants, by finite differences, in our DFT code, 2 runs (180 atoms): 226 to 232 s each on one H100."]}